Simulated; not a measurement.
{"formula": "LiBi2RuO6", "space_group": "P2_1/c", "property": "Bader charges", "method": {"name": "r²SCAN, with Bader's analysis of the density", "program": "our DFT code", "known_error": "In our tests on over 100 crystals, our DFT code's and VASP's mean charges of an element differed by 0.01 e in the median, and by about 0.3 e at most, in perchlorates, where our DFT code's match a calculation with all the electrons."}, "notes": ["A Bader charge is not an oxidation state: in a salt it's usually smaller, and in an alloy it also counts how the atoms share the space.", "Our own script averages the atoms' charges, and gives any maximum of the density on a bond between two like atoms of a non-metal or metalloid to those atoms.", "The values leave out spin–orbit coupling.", "The remaining notes are on the crystal's structure and ground state.", "With spin–orbit coupling a gap in r²SCAN is usually too narrow, so it needn't be nearer the real one than the gap without.", "The magnetic orders were compared without spin–orbit coupling, which is strong on Ru, and can change which is lowest.", "r²SCAN can choose the wrong magnetic order, or give one to a crystal that really has none."], "caution": "The crystal's structure or ground state is in some doubt; see the notes after the results.", "structure": {"cell": {"a": 5.414, "b": 5.851, "c": 9.384, "beta": 124.8}, "sites": [["Li", "2a", 0, 0, 0], ["Bi", "4e", 0.2338, 0.0633, 0.7413], ["Ru", "2d", 0.5, 0, 0.5], ["O", "4e", 0.154, 0.1714, 0.4613], ["O", "4e", 0.2666, 0.7192, 0.4404], ["O", "4e", 0.3648, 0.0423, 0.258]], "relaxed_in": "r²SCAN", "starting_structure": "a guess, made by putting other elements into another crystal's structure, and relaxing or resizing it with learned potentials"}, "values": {"mean_charges_e": {"Li": 0.91, "Bi": 2.01, "Ru": 2.03, "O": -1.16}, "mean_basin_volumes_Å3": {"Li": 3.1, "Bi": 16.6, "Ru": 9.7, "O": 12.7}}, "ground_state": {"method": "r²SCAN", "program": "our DFT code", "energy_above_hull_meV_per_atom": 9, "magnetic_order": "antiferromagnetic"}, "notes_on_the_results": {"notes": ["The remaining notes are on the crystal's structure and ground state.", "Without a U, the gap in r²SCAN of a compound with moments on an open d shell can be several times too narrow."]}, "run_times": {"this_property": ["Our DFT code, r²SCAN single point with Bader charges (20 atoms, 160 k-points, spin-polarised): 59 s on 16 vCPUs (Intel Xeon)."]}}